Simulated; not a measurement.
{"material": "P6₃/mcm Y₅Si₃(10-10) on Fd-3m La₂Hf₂O₇(110)", "family": "metals on semiconductors and insulators", "design": {"substrate": "La2Hf2O7", "film": "Y5Si3", "fit": 1}, "method": "One abrupt interface between two stoichiometric slabs in vacuum, at 0 K, with the film strained to the substrate. Indices are on the axes of each space group's standard setting. Each crystal was relaxed beforehand in r²SCAN+rVV10 in VASP. The learned potential PET-MAD ranked its faces and endings, and with D3 chose the arrangement, and but for magnetic metals and some other magnets set the film's thinning and inner displacements and each slab's far face, which DFT holds as they are. r²SCAN+rVV10 in our DFT code (PAW, 480 eV, dipole correction) relaxed up to 6 Å on each side of the interface, and the same atoms of each slab alone, for up to three pairs of endings. The values are those of the pair with the highest work of separation less the cost of its two cuts, which is the potential's less what the bare slabs gain in DFT. Band edges are those of the unstrained bulk crystals in HSE06, plus any spin–orbit shift from r²SCAN in VASP, lined up by the atoms' potentials in each slab's middle, and followed to the interface along any field there.", "check_against_measurements": {"summary": "The barriers were compared with published measurements on 249 pairs, whatever face was measured and with a pair's two barriers related by its measured gap, and were 0.45 eV off for electrons and 0.53 for holes (root mean square), with the largest misses on wide gaps. Their differences between two substrates under one metal beat predicting none, though for electrons only narrowly without the gaps of over 5 eV, but those between two metals on one substrate didn't: they were 0.44 eV off against 0.38, though 70% of those measured at 0.2 eV or more had the right sign. The works were compared with those of 62 pairs, mostly from liquid drops on ceramics or glass and then raised by 28% (the median by which the solid metals' calculated surface energies exceed their liquids' measured surface tensions), and were 0.76 J/m² too high on average, most of all on nitrides, SiC and diamond, and their differences were worse than predicting none (1.04 against 0.54 J/m²). The dipole is unchecked. Where two metals' barriers were calculated to differ by 0.65 eV or more, the measured difference was typically a third of that, so a ranking of metals is the calculation's, and may not hold in real contacts. The 25 electron barriers that were calculated at 0.6 eV or less, with 1.5 eV or more for holes, were 0.5 eV too low on average. About a fifth of the library was added after this comparison: most of its magnets, ordered alloys and semimetals, every crystal of over 24 atoms, and those with Pr, Nd or a noble gas. Eleven electron barriers with those metals, seven of them Cr's, were then 0.77 eV off, or 0.43 without Cr on BN, which was 2.2 eV too low. Three more were stopped unfinished.", "properties": {"electron barrier": {"bar": "missed, with an error in a change of substrate of 0.63 eV, against a bar of 0.40 and 1.31 for predicting no change", "least_change_taken_as_resolved": "0.65 eV"}, "hole barrier": {"bar": "missed, with an error in a change of substrate of 0.80 eV, against a bar of 0.40 and 1.71 for predicting no change", "least_change_taken_as_resolved": "0.8 eV"}}, "failed": {"a barrier's change between two metals on one substrate": "an error of 0.44 eV, against a bar of 0.40 and 0.38 for predicting no change", "work of separation": "an error in a change of 1.04 J/m², against a bar of 0.45 and 0.54 for predicting no change"}}, "known_limit": "Against measurements of liquid metals on crystals with a gap, this method's works of separation did worse than predicting no change. They are those of ideal, clean faces, and can be many times the measured ones, above all on diamond, SiC and nitrides. Our DFT code often warns that a k-mesh, which is shifted off Γ, lacks the crystal's symmetry. For 107 bulk crystals with that warning, the HSE06 gaps were within 0.1 eV of VASP's. Its effect on the slabs is untested.", "warnings": ["Nothing tests how far the two crystals would react in time, or whether this interface could be grown. Other faces, endings or oxygen contents can give very different values."], "caution": "Some of these results are doubtful; see the notes after them.", "substrate": {"formula": "La2Hf2O7", "space_group": "Fd-3m", "lattice_lengths_A": [10.736, 10.736, 10.736], "face": "(110)", "cells_in_the_ending": 1, "outer_planes_before_relaxing": "O₂, LaHf at 0.3 Å, O₂ at 0.7 Å, La₂Hf₂O₆ at 2.2 Å (the cut goes through a plane of O₄, and leaves it partly filled, with O₂)", "on_the_relaxed_bare_face": "each element's outermost atom lies at a depth of 0.0 Å for O, 0.2 Å for La and 0.3 Å for Hf", "hse06_gap_eV": 5.9, "r2scan_rvv10_gap_without_spin_orbit_coupling_eV": 4.76, "spin_orbit_coupling_included": true, "bare_ionisation_energy_eV": 6.67, "bare_electron_affinity_eV": 0.76}, "film": {"formula": "Y5Si3", "space_group": "P6_3/mcm", "lattice_lengths_A": [8.437, 8.437, 6.378], "face": "(10-10)", "cells_in_the_ending": 1, "outer_planes_before_relaxing": "Y₂, Y₂ at 0.7 Å, Si₂ at 1.1 Å, Si₂ at 2.6 Å", "on_the_relaxed_bare_face": "each element's outermost atom lies at a depth of 0.0 Å for Y and 0.7 Å for Si", "note": "The lattice lengths are the unstrained crystal's, and the bare levels the strained film's.", "bare_work_function_eV": 3.02}, "fit": "3 cells of Y₅Si₃(10-10) on 2 of La₂Hf₂O₇(110), with [1-213] along [001], in 163.0 Å² and 316 atoms; the film is strained by +3.9% and −2.8% in the plane and −0.3% along its normal", "values": {"electron_barrier_eV": 1.57, "hole_barrier_eV": 4.33, "work_of_separation_J_per_m2": 1.13, "shortest_distance_across_A": 2.13, "interface_dipole_eV": 0.69}, "standard_errors": {}, "definitions": {"electron_barrier_eV": "The substrate's conduction edge less the Fermi level.", "hole_barrier_eV": "The Fermi level less the substrate's valence edge.", "work_of_separation_J_per_m2": "The energy to part the interface into two relaxed slabs, with the film still strained.", "shortest_distance_across_A": "The shortest distance between an atom of the substrate and one of the film.", "interface_dipole_eV": "How far joining raises the film's levels against the substrate's, from where a common vacuum level puts them."}, "search": ["the learned potential PET-MAD, with D3's dispersion, relaxed 30 placings of 3 pairs of endings, and has a work of separation of 1.10 J/m² for this one", "La₂Hf₂O₇ ends, before relaxing and in one cell of its face, in O₂, LaHf at 0.3 Å, O₂ at 0.7 Å, La₂Hf₂O₆ at 2.2 Å (the cut goes through a plane of O₄, and leaves it partly filled, with O₂)", "Y₅Si₃ ends, before relaxing and in one cell of its face, in Y₂, Y₂ at 0.7 Å, Si₂ at 1.1 Å, Si₂ at 2.6 Å"], "other_endings": ["in the same DFT with Y₅Si₃ ending in Si₂, Y₂ at 0.4 Å, Y₂ at 1.1 Å, Y₂Si₂ at 2.9 Å, which ranks 0.20 J/m² behind: electron barrier 1.65 eV, hole barrier 4.25 eV, dipole +1.93 eV and work of separation 0.93 J/m², with a bare work function of 4.34 eV for Y₅Si₃ and Si–O nearest across (its joined cell's furthest atom, of O, moved 1.24 Å; less sure, for a rearranged joined cell)", "in the same DFT with Y₅Si₃ ending in Y₂Si₂, Y₂ at 1.8 Å, Y₂ at 2.4 Å, Si₂ at 2.9 Å, which ranks 0.31 J/m² behind: electron barrier 1.43 eV, hole barrier 4.48 eV, dipole +0.76 eV and work of separation 0.81 J/m², with a bare work function of 2.95 eV for Y₅Si₃ and Y–O nearest across (its joined cell's furthest atom, of O, moved 1.14 Å; less sure, for the start of a reaction or of mixing)"], "bonding": "shortest distance across 2.13 Å (Y–O, the film's atom first); contacts within 1.17 times their covalent radii and 0.7 Å of both atoms' shortest: Y–O 4.3 per nm² at 2.13–2.61 Å, Si–Hf 0.6 per nm² at 2.89 Å, Si–La 0.6 per nm² at 3.06 Å, Y–Hf 0.6 per nm² at 3.24 Å, Y–La 1.2 per nm² at 4.38–4.58 Å", "structure": {"cell_A": [[0.0, 10.736, 0.0], [-15.183, 0.0, 0.0], [0.0, 0.0, 48.0]], "symbols": "O O La Hf O O La La Hf Hf O O O O O O O O O O La La Hf Hf O O O O La La Hf Hf O O O O O O O O O O La La Hf Hf O O O O La La Hf Hf O O O O O O O O O O La La Hf Hf O O O O La La Hf Hf O O O O O O O O O O La La Hf Hf O O O O La La Hf Hf O O O O O O O O La Hf O O O O La Hf O O La La Hf Hf O O O O O O O O O O La La Hf Hf O O O O La La Hf Hf O O O O O O O O O O La La Hf Hf O O O O La La Hf Hf O O O O O O O O O O La La Hf Hf O O O O La La Hf Hf O O O O O O O O O O La La Hf Hf O O O O La La Hf Hf O O O O O O O O La Hf O O Y Y Si Si Y Y Y Y Si Si Si Si Y Y Y Y Y Y Si Si Y Y Y Y Si Si Si Si Y Y Y Y Y Y Si Si Y Y Y Y Si Si Si Si Y Y Y Y Y Y Si Si Y Y Y Y Si Si Si Si Y Y Y Y Y Y Si Si Y Y Y Y Si Si Si Si Y Y Y Y Y Y Si Si Y Y Y Y Si Si Si Si Y Y Y Y", "substrate_atoms": 220, "positions_from_the_learned_potential_A": [[-1.69, 8.11, 7.07], [-5.9, 8.11, 7.06], [-3.8, 9.57, 7.27], [-0.0, 9.23, 7.41], [-6.12, 0.01, 7.62], [-1.47, 0.01, 7.62], [-5.67, 6.7, 9.03], [-1.92, 6.7, 9.03], [-5.79, 1.2, 9.22], [-1.8, 1.2, 9.22], [-3.8, 8.3, 9.09], [-15.18, 5.51, 9.17], [-15.18, 2.12, 9.15], [-3.8, 0.72, 8.9], [-15.18, 8.55, 9.22], [-3.8, 5.18, 9.14], [-6.01, 10.7, 10.72], [-5.34, 2.7, 10.59], [-2.26, 2.7, 10.59], [-1.58, 10.7, 10.73], [-0.0, 4.04, 10.89], [-3.8, 9.26, 11.13], [-7.59, 9.32, 11.12], [-3.8, 4.1, 10.91], [-1.58, 8.07, 11.4], [-2.24, 5.36, 11.41], [-5.36, 5.36, 11.41], [-6.01, 8.07, 11.4], [-1.9, 1.34, 12.93], [-5.69, 1.34, 12.93], [-1.9, 6.71, 12.93], [-5.69, 6.71, 12.93], [-0.0, 2.68, 12.93], [-3.8, 10.74, 12.93], [-3.8, 7.57, 12.93], [-7.59, 5.85, 12.93], [-3.8, 3.16, 12.93], [-7.59, 10.26, 12.93], [-2.24, 5.37, 14.49], [-1.56, 8.05, 14.49], [-6.03, 8.05, 14.49], [-5.35, 5.37, 14.49], [-3.8, 9.39, 14.83], [-7.59, 4.03, 14.83], [-3.8, 4.03, 14.83], [-7.59, 9.39, 14.83], [-5.35, 2.68, 15.17], [-6.03, 10.74, 15.17], [-1.56, 10.74, 15.17], [-2.24, 2.68, 15.17], [-5.69, 6.71, 16.73], [-1.9, 6.71, 16.73], [-5.69, 1.34, 16.73], [-1.9, 1.34, 16.73], [-3.8, 8.05, 16.73], [-7.59, 5.37, 16.73], [-7.59, 2.2, 16.73], [-3.8, 0.48, 16.73], [-7.59, 8.53, 16.73], [-3.8, 4.89, 16.73], [-6.03, 0.0, 18.29], [-5.35, 2.68, 18.29], [-2.24, 2.68, 18.29], [-1.56, 0.0, 18.29], [-7.59, 4.03, 18.63], [-3.8, 9.39, 18.63], [-7.59, 9.39, 18.63], [-3.8, 4.03, 18.63], [-1.56, 8.05, 18.97], [-2.24, 5.37, 18.97], [-5.35, 5.37, 18.97], [-6.03, 8.05, 18.97], [-1.93, 1.42, 20.47], [-5.68, 1.41, 20.45], [-1.87, 6.67, 20.5], [-5.7, 6.67, 20.5], [-7.6, 2.72, 20.58], [-3.79, 0.02, 20.53], [-3.78, 7.52, 20.49], [-7.59, 5.84, 20.54], [-3.76, 3.21, 20.57], [-7.66, 10.33, 20.54], [-2.25, 5.39, 22.12], [-1.56, 8.07, 22.04], [-6.02, 8.21, 21.81], [-5.34, 5.46, 22.17], [-3.83, 9.14, 22.23], [-7.57, 4.12, 22.54], [-3.8, 4.13, 22.55], [-7.55, 9.35, 22.34], [-5.41, 2.79, 22.71], [-5.96, 0.02, 22.73], [-1.65, 10.68, 22.88], [-2.21, 2.73, 22.87], [-5.66, 6.48, 24.81], [-1.98, 6.59, 24.46], [-5.77, 1.39, 24.13], [-1.81, 1.31, 24.25], [-3.93, 8.04, 24.26], [-7.6, 5.38, 24.48], [-7.57, 2.27, 24.39], [-3.81, 1.18, 24.71], [-7.41, 8.33, 24.18], [-3.8, 4.97, 24.45], [-6.13, 0.05, 25.59], [-1.59, 0.1, 26.06], [-3.96, 9.72, 25.82], [-7.52, 9.37, 25.89], [-1.93, 8.1, 26.42], [-5.83, 8.35, 26.52], [-9.28, 8.11, 7.07], [-13.5, 8.11, 7.06], [-11.39, 9.57, 7.27], [-7.59, 9.23, 7.41], [-13.71, 0.01, 7.62], [-9.07, 0.01, 7.62], [-13.26, 6.7, 9.03], [-9.52, 6.7, 9.03], [-13.38, 1.2, 9.22], [-9.4, 1.2, 9.22], [-11.39, 8.3, 9.09], [-7.59, 5.51, 9.17], [-7.59, 2.12, 9.15], [-11.39, 0.72, 8.9], [-7.59, 8.55, 9.22], [-11.39, 5.18, 9.14], [-13.6, 10.7, 10.72], [-12.93, 2.7, 10.59], [-9.85, 2.7, 10.59], [-9.17, 10.7, 10.73], [-7.59, 4.04, 10.89], [-11.39, 9.26, 11.13], [-0.0, 9.32, 11.12], [-11.39, 4.1, 10.91], [-9.17, 8.07, 11.4], [-9.83, 5.36, 11.41], [-12.95, 5.36, 11.41], [-13.6, 8.07, 11.4], [-9.49, 1.34, 12.93], [-13.29, 1.34, 12.93], [-9.49, 6.71, 12.93], [-13.29, 6.71, 12.93], [-7.59, 2.68, 12.93], [-11.39, 10.74, 12.93], [-11.39, 7.57, 12.93], [0.0, 5.85, 12.93], [-11.39, 3.16, 12.93], [0.0, 10.26, 12.93], [-9.83, 5.37, 14.49], [-9.15, 8.05, 14.49], [-13.63, 8.05, 14.49], [-12.95, 5.37, 14.49], [-11.39, 9.39, 14.83], [0.0, 4.03, 14.83], [-11.39, 4.03, 14.83], [0.0, 9.39, 14.83], [-12.95, 2.68, 15.17], [-13.63, 10.74, 15.17], [-9.15, 10.74, 15.17], [-9.83, 2.68, 15.17], [-13.29, 6.71, 16.73], [-9.49, 6.71, 16.73], [-13.29, 1.34, 16.73], [-9.49, 1.34, 16.73], [-11.39, 8.05, 16.73], [0.0, 5.37, 16.73], [0.0, 2.2, 16.73], [-11.39, 0.48, 16.73], [0.0, 8.53, 16.73], [-11.39, 4.89, 16.73], [-13.63, 0.0, 18.29], [-12.95, 2.68, 18.29], [-9.83, 2.68, 18.29], [-9.15, 0.0, 18.29], [0.0, 4.03, 18.63], [-11.39, 9.39, 18.63], [0.0, 9.39, 18.63], [-11.39, 4.03, 18.63], [-9.15, 8.05, 18.97], [-9.83, 5.37, 18.97], [-12.95, 5.37, 18.97], [-13.63, 8.05, 18.97], [-9.51, 1.43, 20.44], [-13.27, 1.4, 20.46], [-9.47, 6.68, 20.49], [-13.31, 6.67, 20.5], [-15.18, 2.7, 20.59], [-11.38, 0.04, 20.53], [-11.39, 7.54, 20.54], [-15.18, 5.83, 20.52], [-11.4, 3.18, 20.57], [-15.18, 10.28, 20.58], [-9.81, 5.35, 22.05], [-9.15, 8.08, 22.04], [-13.65, 8.05, 22.08], [-12.96, 5.34, 22.05], [-11.4, 9.24, 22.27], [-15.17, 4.05, 22.58], [-11.4, 4.1, 22.56], [-0.04, 9.33, 22.41], [-12.93, 2.71, 22.96], [-13.57, 10.67, 22.88], [-9.13, 10.66, 23.0], [-9.83, 2.72, 22.89], [-13.25, 6.74, 24.29], [-9.49, 6.71, 24.22], [-13.37, 1.25, 24.3], [-9.36, 1.35, 24.29], [-11.36, 8.28, 24.31], [-15.18, 5.51, 24.32], [-15.18, 2.14, 24.42], [-11.35, 0.96, 24.75], [-0.1, 8.59, 24.35], [-11.38, 5.22, 24.27], [-13.8, 0.09, 26.05], [-8.94, 0.18, 26.08], [-11.19, 9.72, 26.12], [-0.14, 9.19, 26.26], [-9.25, 8.11, 26.24], [-13.47, 8.1, 26.34], [-0.27, 3.5, 40.94], [-0.84, 8.07, 40.94], [-13.83, 5.8, 40.71], [-2.47, 5.78, 40.72], [-12.58, 7.57, 39.05], [-3.72, 4.0, 39.04], [-0.56, 5.79, 38.39], [-13.21, 4.0, 38.38], [-0.26, 8.89, 38.18], [-0.85, 2.68, 38.18], [-13.49, 6.3, 36.43], [-2.81, 5.28, 36.43], [-13.21, 9.37, 36.02], [-10.68, 7.58, 36.02], [-1.2, 7.56, 35.4], [-15.09, 4.02, 35.4], [-13.23, 6.65, 33.61], [-3.06, 4.93, 33.61], [-1.25, 2.12, 33.61], [-15.05, 9.46, 33.61], [-15.09, 4.02, 31.9], [-1.18, 7.58, 31.78], [-3.05, 2.3, 31.16], [-0.59, 0.44, 31.26], [-2.88, 5.35, 30.75], [-13.61, 6.29, 30.84], [-0.75, 2.72, 29.15], [-0.16, 9.12, 29.11], [-0.65, 5.57, 28.92], [-13.13, 4.1, 28.94], [-3.8, 4.12, 28.18], [-12.89, 7.58, 28.31], [-5.33, 7.08, 40.94], [-5.9, 0.91, 40.94], [-3.71, 9.38, 40.71], [-7.53, 9.36, 40.72], [-2.45, 0.42, 39.05], [-8.78, 7.58, 39.04], [-5.62, 9.37, 38.39], [-3.09, 7.58, 38.38], [-5.32, 1.74, 38.18], [-5.91, 6.26, 38.18], [-3.36, 9.88, 36.43], [-7.87, 8.86, 36.43], [-3.09, 2.21, 36.02], [-0.56, 0.42, 36.02], [-6.26, 0.4, 35.4], [-4.97, 7.6, 35.4], [-3.11, 10.23, 33.61], [-8.12, 8.51, 33.61], [-6.31, 5.7, 33.61], [-4.93, 2.3, 33.61], [-4.91, 7.56, 31.74], [-6.23, 0.4, 31.7], [-8.12, 5.81, 31.18], [-5.64, 3.94, 31.21], [-7.93, 8.92, 30.77], [-3.38, 9.88, 30.74], [-5.94, 6.06, 28.99], [-5.29, 1.76, 28.9], [-5.76, 9.09, 28.7], [-2.75, 7.76, 28.47], [-8.92, 7.54, 28.27], [-2.31, 0.56, 28.21], [-10.39, 10.66, 40.94], [-10.96, 4.49, 40.94], [-8.77, 2.22, 40.71], [-12.59, 2.2, 40.72], [-7.52, 4.0, 39.05], [-13.84, 0.42, 39.04], [-10.68, 2.21, 38.39], [-8.15, 0.42, 38.38], [-10.38, 5.32, 38.18], [-10.97, 9.84, 38.18], [-8.42, 2.72, 36.43], [-12.93, 1.7, 36.43], [-8.15, 5.79, 36.02], [-5.62, 4.0, 36.02], [-11.32, 3.98, 35.4], [-10.03, 0.45, 35.4], [-8.17, 3.07, 33.61], [-13.18, 1.35, 33.61], [-11.37, 9.28, 33.61], [-9.99, 5.88, 33.61], [-9.97, 0.39, 31.83], [-11.31, 3.97, 31.9], [-13.18, 9.48, 31.26], [-10.76, 7.51, 31.24], [-12.98, 1.8, 30.83], [-8.38, 2.67, 30.76], [-11.04, 9.85, 29.16], [-10.39, 5.21, 29.17], [-10.71, 2.18, 29.05], [-8.27, 0.42, 28.44], [-13.82, 0.68, 28.2], [-7.56, 3.92, 28.22]], "relaxed_positions_A": [[-1.69, 8.11, 7.07], [-5.9, 8.11, 7.06], [-3.8, 9.57, 7.27], [-0.0, 9.23, 7.41], [-6.12, 0.01, 7.62], [-1.47, 0.01, 7.62], [-5.67, 6.7, 9.03], [-1.92, 6.7, 9.03], [-5.79, 1.2, 9.22], [-1.8, 1.2, 9.22], [-3.8, 8.3, 9.09], [-15.18, 5.51, 9.17], [-15.18, 2.12, 9.15], [-3.8, 0.72, 8.9], [-15.18, 8.55, 9.22], [-3.8, 5.18, 9.14], [-6.01, 10.7, 10.72], [-5.34, 2.7, 10.59], [-2.26, 2.7, 10.59], [-1.58, 10.7, 10.73], [-0.0, 4.04, 10.89], [-3.8, 9.26, 11.13], [-7.59, 9.32, 11.12], [-3.8, 4.1, 10.91], [-1.58, 8.07, 11.4], [-2.24, 5.36, 11.41], [-5.36, 5.36, 11.41], [-6.01, 8.07, 11.4], [-1.9, 1.34, 12.93], [-5.69, 1.34, 12.93], [-1.9, 6.71, 12.93], [-5.69, 6.71, 12.93], [0.0, 2.68, 12.93], [-3.8, 10.74, 12.93], [-3.8, 7.57, 12.93], [-7.59, 5.85, 12.93], [-3.8, 3.16, 12.93], [-7.59, 10.26, 12.93], [-2.24, 5.37, 14.49], [-1.56, 8.05, 14.49], [-6.03, 8.05, 14.49], [-5.35, 5.37, 14.49], [-3.8, 9.39, 14.83], [-7.59, 4.03, 14.83], [-3.8, 4.03, 14.83], [-7.59, 9.39, 14.83], [-5.35, 2.68, 15.17], [-6.03, 10.74, 15.17], [-1.56, 10.74, 15.17], [-2.24, 2.68, 15.17], [-5.69, 6.71, 16.73], [-1.9, 6.71, 16.73], [-5.69, 1.34, 16.73], [-1.9, 1.34, 16.73], [-3.8, 8.05, 16.73], [-7.59, 5.37, 16.73], [-7.59, 2.2, 16.73], [-3.8, 0.48, 16.73], [-7.59, 8.53, 16.73], [-3.8, 4.89, 16.73], [-6.03, 0.0, 18.29], [-5.35, 2.68, 18.29], [-2.24, 2.68, 18.29], [-1.56, 0.0, 18.29], [-7.59, 4.03, 18.63], [-3.8, 9.39, 18.63], [-7.59, 9.39, 18.63], [-3.8, 4.03, 18.63], [-1.56, 8.05, 18.97], [-2.24, 5.37, 18.97], [-5.35, 5.37, 18.97], [-6.03, 8.05, 18.97], [-1.93, 1.41, 20.53], [-5.67, 1.4, 20.5], [-1.87, 6.66, 20.52], [-5.71, 6.66, 20.51], [-7.6, 2.73, 20.56], [-3.79, -0.0, 20.53], [-3.78, 7.52, 20.47], [-7.6, 5.85, 20.51], [-3.77, 3.2, 20.55], [-7.64, 10.33, 20.52], [-2.25, 5.38, 22.11], [-1.57, 8.06, 22.02], [-6.03, 8.2, 21.8], [-5.34, 5.43, 22.12], [-3.84, 9.11, 22.25], [-7.55, 4.12, 22.55], [-3.8, 4.12, 22.55], [-7.55, 9.36, 22.34], [-5.41, 2.76, 22.67], [-5.93, 0.03, 22.72], [-1.66, 10.68, 22.89], [-2.2, 2.71, 22.81], [-5.64, 6.44, 24.92], [-1.98, 6.58, 24.51], [-5.76, 1.4, 24.13], [-1.81, 1.33, 24.26], [-3.93, 7.98, 24.26], [-7.58, 5.39, 24.46], [-7.56, 2.26, 24.33], [-3.8, 1.24, 24.72], [-7.42, 8.36, 24.17], [-3.82, 4.92, 24.43], [-6.13, 0.04, 25.56], [-1.57, 0.12, 26.02], [-3.95, 9.73, 25.78], [-7.51, 9.36, 25.89], [-1.9, 8.15, 26.43], [-5.81, 8.34, 26.53], [-9.28, 8.11, 7.07], [-13.5, 8.11, 7.06], [-11.39, 9.57, 7.27], [-7.59, 9.23, 7.41], [-13.71, 0.01, 7.62], [-9.07, 0.01, 7.62], [-13.26, 6.7, 9.03], [-9.52, 6.7, 9.03], [-13.38, 1.2, 9.22], [-9.4, 1.2, 9.22], [-11.39, 8.3, 9.09], [-7.59, 5.51, 9.17], [-7.59, 2.12, 9.15], [-11.39, 0.72, 8.9], [-7.59, 8.55, 9.22], [-11.39, 5.18, 9.14], [-13.6, 10.7, 10.72], [-12.93, 2.7, 10.59], [-9.85, 2.7, 10.59], [-9.17, 10.7, 10.73], [-7.59, 4.04, 10.89], [-11.39, 9.26, 11.13], [-0.0, 9.32, 11.12], [-11.39, 4.1, 10.91], [-9.17, 8.07, 11.4], [-9.83, 5.36, 11.41], [-12.95, 5.36, 11.41], [-13.6, 8.07, 11.4], [-9.49, 1.34, 12.93], [-13.29, 1.34, 12.93], [-9.49, 6.71, 12.93], [-13.29, 6.71, 12.93], [-7.59, 2.68, 12.93], [-11.39, 10.74, 12.93], [-11.39, 7.57, 12.93], [0.0, 5.85, 12.93], [-11.39, 3.16, 12.93], [0.0, 10.26, 12.93], [-9.83, 5.37, 14.49], [-9.15, 8.05, 14.49], [-13.63, 8.05, 14.49], [-12.95, 5.37, 14.49], [-11.39, 9.39, 14.83], [0.0, 4.03, 14.83], [-11.39, 4.03, 14.83], [0.0, 9.39, 14.83], [-12.95, 2.68, 15.17], [-13.63, 10.74, 15.17], [-9.15, 10.74, 15.17], [-9.83, 2.68, 15.17], [-13.29, 6.71, 16.73], [-9.49, 6.71, 16.73], [-13.29, 1.34, 16.73], [-9.49, 1.34, 16.73], [-11.39, 8.05, 16.73], [0.0, 5.37, 16.73], [0.0, 2.2, 16.73], [-11.39, 0.48, 16.73], [0.0, 8.53, 16.73], [-11.39, 4.89, 16.73], [-13.63, 0.0, 18.29], [-12.95, 2.68, 18.29], [-9.83, 2.68, 18.29], [-9.15, 0.0, 18.29], [0.0, 4.03, 18.63], [-11.39, 9.39, 18.63], [0.0, 9.39, 18.63], [-11.39, 4.03, 18.63], [-9.15, 8.05, 18.97], [-9.83, 5.37, 18.97], [-12.95, 5.37, 18.97], [-13.63, 8.05, 18.97], [-9.5, 1.42, 20.53], [-13.27, 1.41, 20.52], [-9.48, 6.69, 20.51], [-13.3, 6.68, 20.52], [-15.18, 2.71, 20.56], [-11.38, 0.03, 20.53], [-11.4, 7.57, 20.54], [-15.18, 5.84, 20.5], [-11.39, 3.18, 20.56], [-15.2, 10.27, 20.57], [-9.81, 5.36, 22.05], [-9.15, 8.1, 22.04], [-13.65, 8.06, 22.09], [-12.96, 5.34, 22.04], [-11.41, 9.29, 22.35], [-15.17, 4.04, 22.58], [-11.39, 4.11, 22.57], [-0.04, 9.33, 22.42], [-12.92, 2.7, 22.91], [-13.64, 10.71, 22.85], [-9.08, 10.75, 22.89], [-9.83, 2.72, 22.87], [-13.26, 6.71, 24.36], [-9.49, 6.69, 24.27], [-13.35, 1.26, 24.3], [-9.38, 1.35, 24.29], [-11.35, 8.22, 24.31], [-15.19, 5.5, 24.27], [-15.17, 2.15, 24.35], [-11.35, 0.67, 24.45], [-0.1, 8.55, 24.34], [-11.39, 5.19, 24.27], [-13.81, 0.08, 26.0], [-8.96, 0.12, 25.98], [-11.19, 9.7, 26.13], [-0.11, 9.21, 26.23], [-9.2, 8.07, 26.25], [-13.46, 8.1, 26.35], [-0.28, 3.5, 40.95], [-0.85, 8.07, 40.95], [-13.84, 5.8, 40.73], [-2.47, 5.78, 40.73], [-12.58, 7.58, 39.06], [-3.72, 4.0, 39.06], [-0.57, 5.79, 38.41], [-13.22, 4.0, 38.4], [-0.26, 8.9, 38.19], [-0.86, 2.69, 38.2], [-13.49, 6.3, 36.45], [-2.82, 5.29, 36.45], [-13.22, 9.37, 36.03], [-10.69, 7.58, 36.04], [-1.21, 7.56, 35.41], [-15.1, 4.03, 35.41], [-13.24, 6.65, 33.62], [-3.07, 4.94, 33.62], [-1.26, 2.13, 33.62], [-15.06, 9.46, 33.62], [-15.07, 4.01, 31.87], [-1.19, 7.58, 31.77], [-3.05, 2.29, 31.16], [-0.59, 0.42, 31.26], [-2.9, 5.35, 30.75], [-13.6, 6.27, 30.84], [-0.73, 2.68, 29.18], [-0.12, 9.13, 29.12], [-0.7, 5.53, 28.87], [-13.09, 4.13, 28.76], [-3.83, 4.13, 28.17], [-12.89, 7.56, 28.32], [-5.34, 7.08, 40.95], [-5.91, 0.92, 40.95], [-3.72, 9.38, 40.73], [-7.54, 9.36, 40.73], [-2.46, 0.42, 39.06], [-8.79, 7.58, 39.06], [-5.63, 9.37, 38.41], [-3.09, 7.58, 38.4], [-5.32, 1.74, 38.19], [-5.92, 6.27, 38.2], [-3.37, 9.88, 36.45], [-7.88, 8.87, 36.45], [-3.1, 2.21, 36.03], [-0.56, 0.43, 36.04], [-6.27, 0.4, 35.41], [-4.98, 7.61, 35.41], [-3.11, 10.23, 33.62], [-8.13, 8.52, 33.62], [-6.32, 5.71, 33.62], [-4.93, 2.31, 33.62], [-4.92, 7.56, 31.75], [-6.23, 0.4, 31.71], [-8.14, 5.8, 31.19], [-5.66, 3.95, 31.23], [-7.92, 8.93, 30.79], [-3.38, 9.89, 30.75], [-5.94, 6.05, 29.03], [-5.29, 1.72, 28.94], [-5.73, 9.06, 28.7], [-2.7, 7.8, 28.46], [-8.88, 7.57, 28.31], [-2.32, 0.53, 28.21], [-10.4, 10.66, 40.95], [-10.97, 4.5, 40.95], [-8.78, 2.22, 40.73], [-12.6, 2.2, 40.73], [-7.52, 4.0, 39.06], [-13.85, 0.43, 39.06], [-10.69, 2.21, 38.41], [-8.15, 0.43, 38.4], [-10.39, 5.32, 38.19], [-10.98, 9.84, 38.2], [-8.43, 2.73, 36.45], [-12.94, 1.71, 36.45], [-8.16, 5.79, 36.03], [-5.62, 4.01, 36.04], [-11.33, 3.98, 35.41], [-10.04, 0.45, 35.41], [-8.18, 3.07, 33.62], [-13.19, 1.36, 33.62], [-11.38, 9.29, 33.62], [-9.99, 5.89, 33.62], [-9.95, 0.4, 31.84], [-11.34, 3.99, 31.87], [-13.17, 9.5, 31.26], [-10.76, 7.53, 31.23], [-13.0, 1.82, 30.81], [-8.4, 2.67, 30.76], [-11.02, 9.82, 29.18], [-10.38, 5.27, 29.14], [-10.71, 2.19, 29.01], [-8.29, 0.4, 28.48], [-13.81, 0.71, 28.16], [-7.63, 3.91, 28.19]], "largest_force_eV_per_A": 0.097}, "notes_on_the_results": {"warnings": ["La₂Hf₂O₇'s bare levels, and so the dipole, are those of its partly filled plane, and may be far from a real surface's. So may the line-up, where the crystals hardly bond."]}, "run_times": ["structure search with the learned potential PET-MAD and D3 (316 atoms): 982 s on 16 vCPUs (AMD EPYC).", "r²SCAN+rVV10 potentials and edges of a bulk crystal in our DFT code (22 atoms): 9 s on 16 vCPUs (AMD EPYC).", "HSE06 band edges of a bulk crystal in our DFT code (22 atoms): 20 s on 60 vCPUs (AMD EPYC).", "r²SCAN+rVV10 relaxation of a slab in our DFT code, 3 runs (316 atoms): 1,599 to 3,335 s each on 60 vCPUs (Intel Xeon).", "r²SCAN+rVV10 single point of a slab in our DFT code, 3 runs (316 atoms): 526 to 865 s each on 60 vCPUs (Intel Xeon).", "r²SCAN+rVV10 relaxation of a slab in our DFT code, 4 runs (96 to 220 atoms): 78 to 604 s each on 16 vCPUs (Intel Xeon).", "r²SCAN+rVV10 single point of a slab in our DFT code, 4 runs (96 to 220 atoms): 69 to 470 s each on 16 vCPUs (Intel Xeon).", "r²SCAN+rVV10 relaxation of a slab in our DFT code, with no result as it stopped with an error, 6 runs: 547 to 2,393 s each on 16 vCPUs (Intel Xeon)."]}